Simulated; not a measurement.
{"material": "Pm-3m LiTl(110) on I-42d ZnSnAs₂(110)", "family": "metals on semiconductors and insulators", "design": {"substrate": "ZnSnAs2", "film": "LiTl", "fit": 1}, "method": "One abrupt interface between two stoichiometric slabs in vacuum, at 0 K, with the film strained to the substrate. Indices are on the axes of each space group's standard setting. Each crystal was relaxed beforehand in r²SCAN+rVV10 in VASP. The learned potential PET-MAD ranked its faces and endings, and with D3 chose the arrangement, and but for magnetic metals and some other magnets set the film's thinning and inner displacements and each slab's far face, which DFT holds as they are. r²SCAN+rVV10 in our DFT code (PAW, 480 eV, dipole correction) relaxed up to 6 Å on each side of the interface, and the same atoms of each slab alone, for up to three pairs of endings. The values are those of the pair with the highest work of separation less the cost of its two cuts, which is the potential's less what the bare slabs gain in DFT. Band edges are those of the unstrained bulk crystals in HSE06, plus any spin–orbit shift from r²SCAN in VASP, lined up by the atoms' potentials in each slab's middle, and followed to the interface along any field there.", "check_against_measurements": {"summary": "The barriers were compared with published measurements on 249 pairs, whatever face was measured and with a pair's two barriers related by its measured gap, and were 0.45 eV off for electrons and 0.53 for holes (root mean square), with the largest misses on wide gaps. Their differences between two substrates under one metal beat predicting none, though for electrons only narrowly without the gaps of over 5 eV, but those between two metals on one substrate didn't: they were 0.44 eV off against 0.38, though 70% of those measured at 0.2 eV or more had the right sign. The works were compared with those of 62 pairs, mostly from liquid drops on ceramics or glass and then raised by 28% (the median by which the solid metals' calculated surface energies exceed their liquids' measured surface tensions), and were 0.76 J/m² too high on average, most of all on nitrides, SiC and diamond, and their differences were worse than predicting none (1.04 against 0.54 J/m²). The dipole is unchecked. Where two metals' barriers were calculated to differ by 0.65 eV or more, the measured difference was typically a third of that, so a ranking of metals is the calculation's, and may not hold in real contacts. The 25 electron barriers that were calculated at 0.6 eV or less, with 1.5 eV or more for holes, were 0.5 eV too low on average. About a fifth of the library was added after this comparison: most of its magnets, ordered alloys and semimetals, every crystal of over 24 atoms, and those with Pr, Nd or a noble gas. Eleven electron barriers with those metals, seven of them Cr's, were then 0.77 eV off, or 0.43 without Cr on BN, which was 2.2 eV too low. Three more were stopped unfinished.", "properties": {"electron barrier": {"bar": "missed, with an error in a change of substrate of 0.63 eV, against a bar of 0.40 and 1.31 for predicting no change", "least_change_taken_as_resolved": "0.65 eV"}, "hole barrier": {"bar": "missed, with an error in a change of substrate of 0.80 eV, against a bar of 0.40 and 1.71 for predicting no change", "least_change_taken_as_resolved": "0.8 eV"}}, "failed": {"a barrier's change between two metals on one substrate": "an error of 0.44 eV, against a bar of 0.40 and 0.38 for predicting no change", "work of separation": "an error in a change of 1.04 J/m², against a bar of 0.45 and 0.54 for predicting no change"}}, "known_limit": "Against measurements of liquid metals on crystals with a gap, this method's works of separation did worse than predicting no change. They are those of ideal, clean faces, and can be many times the measured ones, above all on diamond, SiC and nitrides. Our DFT code often warns that a k-mesh, which is shifted off Γ, lacks the crystal's symmetry. For 107 bulk crystals with that warning, the HSE06 gaps were within 0.1 eV of VASP's. Its effect on the slabs is untested.", "warnings": ["Nothing tests how far the two crystals would react in time, or whether this interface could be grown. Other faces, endings or oxygen contents can give very different values."], "caution": "Some of these results are doubtful; see the notes after them.", "substrate": {"formula": "ZnSnAs2", "space_group": "I-42d", "lattice_lengths_A": [5.851, 5.851, 11.709], "face": "(110)", "cells_in_the_ending": 1, "outer_planes_before_relaxing": "ZnSnAs₂, ZnSnAs₂ at 2.2 Å", "on_the_relaxed_bare_face": "each element's outermost atom lies at a depth of 0.0 Å for As, 0.7 Å for Sn and 0.8 Å for Zn", "hse06_gap_eV": 0.64, "r2scan_rvv10_gap_without_spin_orbit_coupling_eV": 0.35, "spin_orbit_coupling_included": true, "bare_ionisation_energy_eV": 5.12, "bare_electron_affinity_eV": 4.48}, "film": {"formula": "LiTl", "space_group": "Pm-3m", "lattice_lengths_A": [3.43, 3.43, 3.43], "face": "(110)", "cells_in_the_ending": 1, "outer_planes_before_relaxing": "LiTl, LiTl at 2.4 Å", "on_the_relaxed_bare_face": "each element's outermost atom lies at a depth of 0.0 Å for Li and 0.1 Å for Tl", "note": "The lattice lengths are the unstrained crystal's, and the bare levels the strained film's.", "bare_work_function_eV": 3.72}, "fit": "6 cells of LiTl(110) on 2 of ZnSnAs₂(110), with [1-12] along [1-10], in 96.9 Å² and 148 atoms; the film is strained by −1.5% and −1.5% in the plane and +0.9% along its normal", "values": {"electron_barrier_eV": 0.1, "hole_barrier_eV": 0.54, "work_of_separation_J_per_m2": 1.1, "shortest_distance_across_A": 2.51, "interface_dipole_eV": -0.86}, "standard_errors": {"electron_barrier_eV": 0.2, "hole_barrier_eV": 0.2, "interface_dipole_eV": 0.2}, "definitions": {"electron_barrier_eV": "The substrate's conduction edge less the Fermi level.", "hole_barrier_eV": "The Fermi level less the substrate's valence edge.", "work_of_separation_J_per_m2": "The energy to part the interface into two relaxed slabs, with the film still strained.", "shortest_distance_across_A": "The shortest distance between an atom of the substrate and one of the film.", "interface_dipole_eV": "How far joining raises the film's levels against the substrate's, from where a common vacuum level puts them.", "standard_errors": "Rough allowances for tied endings, a field in a slab, charge in r²SCAN's bands or a semimetal's gap on the k-mesh. They aren't statistical, and leave out the method's own error."}, "search": ["the learned potential PET-MAD, with D3's dispersion, relaxed 32 placings, and has a work of separation of 1.11 J/m² for this one", "ZnSnAs₂ ends, before relaxing and in one cell of its face, in ZnSnAs₂, ZnSnAs₂ at 2.2 Å", "LiTl ends, before relaxing and in one cell of its face, in LiTl, LiTl at 2.4 Å"], "other_endings": [], "bonding": "shortest distance across 2.51 Å (Li–As, the film's atom first); contacts within 1.17 times their covalent radii and 0.7 Å of both atoms' shortest: Li–As 8.3 per nm² at 2.51–2.82 Å, Li–Zn 3.1 per nm² at 2.72–2.92 Å, Tl–As 3.1 per nm² at 2.88–3.01 Å, Li–Sn 3.1 per nm² at 2.89–3.04 Å, Tl–Zn 2.1 per nm² at 2.93–2.98 Å, Tl–Sn 2.1 per nm² at 2.97–3.27 Å", "structure": {"cell_A": [[4.775, 6.757, 0.0], [-9.562, 6.757, 0.0], [0.0, 0.0, 48.0]], "symbols": "As Zn Sn As As Zn Sn As As Zn Sn As As Zn Sn As As Zn Sn As As Zn Sn As As Zn Sn As As Zn Sn As As Zn Sn As As Zn Sn As As Zn Sn As As Zn Sn As As Zn Sn As As Zn Sn As As Zn Sn As As Zn Sn As As Zn Sn As As Zn Sn As As Zn Sn As As Zn Sn As As Zn Sn As As Zn Sn As Li Tl Li Tl Li Tl Li Tl Li Tl Li Tl Li Tl Li Tl Li Tl Li Tl Li Tl Li Tl Li Tl Li Tl Li Tl Li Tl Li Tl Li Tl Li Tl Li Tl Li Tl Li Tl Li Tl Li Tl Li Tl Li Tl Li Tl Li Tl Li Tl Li Tl", "substrate_atoms": 88, "positions_from_the_learned_potential_A": [[-4.71, 10.83, 7.45], [-6.89, 9.85, 8.12], [-9.19, 6.59, 8.08], [-6.96, 7.55, 7.4], [1.25, 4.32, 9.63], [-6.06, 6.8, 9.58], [-3.58, 10.11, 9.71], [-3.69, 7.49, 9.84], [-7.22, 7.52, 11.67], [-4.78, 13.5, 11.81], [-7.17, 10.14, 11.79], [-4.71, 11.05, 11.9], [-3.53, 7.68, 13.76], [-1.2, 3.38, 13.85], [-5.98, 6.76, 13.85], [1.14, 4.14, 13.95], [-4.84, 10.9, 15.83], [2.39, 3.38, 15.92], [-0.0, 0.0, 15.92], [-7.12, 7.68, 16.02], [1.25, 4.3, 17.89], [-5.98, 6.76, 17.99], [-1.2, 3.38, 17.99], [-3.65, 7.52, 18.09], [-7.23, 7.52, 19.96], [-0.0, 0.0, 20.06], [2.39, 3.38, 20.06], [-4.73, 11.06, 20.16], [-3.53, 7.68, 22.03], [-3.59, 10.14, 22.13], [-5.98, 6.76, 22.13], [1.14, 4.14, 22.23], [-4.88, 10.9, 24.08], [2.37, 3.38, 24.18], [-4.79, 13.51, 24.19], [-7.13, 7.7, 24.3], [1.25, 4.33, 26.16], [1.17, 6.78, 26.28], [-1.2, 3.4, 26.31], [-3.69, 7.53, 26.31], [-7.01, 7.52, 28.35], [-9.25, 6.61, 28.13], [2.37, 3.43, 28.37], [-4.58, 10.91, 28.44], [-2.31, 4.08, 7.45], [0.28, 9.85, 8.12], [-2.02, 6.59, 8.08], [0.21, 7.55, 7.4], [-5.92, 4.32, 9.63], [1.11, 6.8, 9.58], [-1.18, 3.35, 9.71], [3.48, 7.49, 9.84], [-0.05, 7.52, 11.67], [-2.39, 6.75, 11.81], [-4.77, 3.39, 11.79], [-2.32, 4.29, 11.9], [-1.14, 0.92, 13.76], [-3.59, 10.14, 13.85], [1.19, 6.76, 13.85], [-1.26, 10.9, 13.95], [-2.45, 4.14, 15.83], [-4.78, 3.38, 15.92], [-2.39, 6.76, 15.92], [0.05, 7.68, 16.02], [-5.92, 4.3, 17.89], [1.19, 6.76, 17.99], [-3.59, 10.14, 17.99], [3.52, 7.52, 18.09], [-0.06, 7.52, 19.96], [-2.39, 6.76, 20.06], [-4.78, 3.38, 20.06], [-2.34, 4.3, 20.16], [-1.14, 0.92, 22.03], [-1.2, 3.38, 22.13], [1.19, 6.76, 22.13], [-1.26, 10.9, 22.23], [-2.43, 4.12, 24.11], [-4.75, 3.37, 24.15], [-2.38, 6.74, 24.18], [0.06, 7.69, 24.3], [-5.89, 4.32, 26.07], [-6.02, 6.74, 26.24], [-3.54, 10.13, 26.17], [3.55, 7.52, 26.42], [0.03, 7.63, 28.29], [-2.25, 6.81, 28.09], [-5.03, 3.55, 28.43], [-2.4, 4.35, 28.46], [0.91, 1.46, 40.6], [1.7, 4.27, 40.5], [0.11, 3.72, 38.02], [-7.07, 8.79, 38.2], [0.91, 1.47, 35.7], [1.7, 4.29, 35.7], [0.04, 3.72, 33.28], [-7.1, 8.75, 33.08], [-8.44, 8.27, 30.41], [1.58, 4.37, 31.04], [-3.87, 4.83, 40.6], [-3.08, 7.65, 40.5], [-4.67, 7.1, 38.02], [-2.28, 5.41, 38.2], [-3.88, 4.85, 35.7], [-3.08, 7.67, 35.7], [-4.66, 7.14, 33.31], [-2.26, 5.43, 33.05], [-3.83, 4.7, 30.78], [-3.08, 7.65, 30.78], [-5.47, 9.34, 40.6], [-4.68, 12.15, 40.5], [3.29, 4.85, 38.02], [-3.88, 9.92, 38.2], [-5.47, 9.36, 35.7], [-4.68, 12.17, 35.7], [-6.18, 11.47, 33.35], [-3.79, 9.9, 33.08], [-5.35, 9.52, 30.62], [-5.22, 12.71, 30.94], [-0.69, 5.96, 40.6], [0.1, 8.77, 40.5], [-1.49, 8.22, 38.02], [0.9, 6.54, 38.2], [-0.69, 5.98, 35.7], [0.11, 8.79, 35.7], [-1.51, 8.15, 33.37], [1.01, 6.51, 33.26], [-0.78, 5.8, 30.18], [0.11, 8.57, 31.1], [-2.28, 10.46, 40.6], [-6.27, 6.52, 40.5], [-7.86, 5.97, 38.02], [-5.47, 4.29, 38.2], [-2.29, 10.48, 35.7], [-6.27, 6.54, 35.7], [-7.92, 5.96, 33.15], [-5.51, 4.27, 33.29], [-2.54, 10.6, 30.31], [-6.07, 6.51, 30.86], [2.5, 7.09, 40.6], [-1.49, 3.14, 40.5], [-3.08, 2.59, 38.02], [-0.69, 0.91, 38.2], [2.5, 7.1, 35.7], [-1.48, 3.16, 35.7], [-3.05, 2.68, 33.31], [-0.68, 0.92, 33.46], [2.38, 7.0, 28.96], [-1.44, 2.69, 30.74]], "relaxed_positions_A": [[-4.71, 10.83, 7.45], [-6.89, 9.85, 8.12], [-9.19, 6.59, 8.08], [-6.96, 7.55, 7.4], [1.25, 4.32, 9.63], [-6.06, 6.8, 9.58], [-3.58, 10.11, 9.71], [-3.69, 7.49, 9.84], [-7.22, 7.52, 11.67], [-4.78, 13.5, 11.81], [-7.17, 10.14, 11.79], [-4.71, 11.05, 11.9], [-3.53, 7.68, 13.76], [-1.2, 3.38, 13.85], [-5.98, 6.76, 13.85], [1.14, 4.14, 13.95], [-4.84, 10.9, 15.83], [2.39, 3.38, 15.92], [0.0, 0.0, 15.92], [-7.12, 7.68, 16.02], [1.25, 4.3, 17.89], [-5.98, 6.76, 17.99], [-1.2, 3.38, 17.99], [-3.65, 7.52, 18.09], [-7.23, 7.52, 19.96], [0.0, 0.0, 20.06], [2.39, 3.38, 20.06], [-4.73, 11.06, 20.16], [-3.53, 7.68, 22.03], [-3.59, 10.14, 22.13], [-5.98, 6.76, 22.13], [1.14, 4.14, 22.23], [-4.86, 10.89, 24.09], [2.38, 3.38, 24.18], [-4.78, 13.5, 24.19], [-7.13, 7.7, 24.29], [1.27, 4.34, 26.14], [1.16, 6.79, 26.25], [-1.17, 3.4, 26.31], [-3.69, 7.52, 26.32], [-7.04, 7.56, 28.37], [-9.27, 6.62, 28.16], [2.38, 3.46, 28.36], [-4.56, 10.92, 28.46], [-2.31, 4.08, 7.45], [0.28, 9.85, 8.12], [-2.02, 6.59, 8.08], [0.21, 7.55, 7.4], [-5.92, 4.32, 9.63], [1.11, 6.8, 9.58], [-1.18, 3.35, 9.71], [3.48, 7.49, 9.84], [-0.05, 7.52, 11.67], [-2.39, 6.75, 11.81], [-4.77, 3.39, 11.79], [-2.32, 4.29, 11.9], [-1.14, 0.92, 13.76], [-3.59, 10.14, 13.85], [1.19, 6.76, 13.85], [-1.26, 10.9, 13.95], [-2.45, 4.14, 15.83], [-4.78, 3.38, 15.92], [-2.39, 6.76, 15.92], [0.05, 7.68, 16.02], [-5.92, 4.3, 17.89], [1.19, 6.76, 17.99], [-3.59, 10.14, 17.99], [3.52, 7.52, 18.09], [-0.06, 7.52, 19.96], [-2.39, 6.76, 20.06], [-4.78, 3.38, 20.06], [-2.34, 4.3, 20.16], [-1.14, 0.92, 22.03], [-1.2, 3.38, 22.13], [1.19, 6.76, 22.13], [-1.26, 10.9, 22.23], [-2.41, 4.11, 24.11], [-4.75, 3.38, 24.16], [-2.39, 6.73, 24.19], [0.05, 7.7, 24.28], [-5.89, 4.33, 26.09], [-6.04, 6.75, 26.27], [-3.53, 10.12, 26.2], [3.55, 7.51, 26.41], [-0.0, 7.6, 28.28], [-2.3, 6.79, 28.14], [-5.02, 3.51, 28.43], [-2.42, 4.31, 28.45], [0.94, 1.41, 40.64], [1.73, 4.22, 40.54], [0.14, 3.68, 38.06], [-7.04, 8.75, 38.24], [0.94, 1.43, 35.74], [1.73, 4.25, 35.74], [0.05, 3.7, 33.31], [-7.1, 8.74, 33.2], [-8.47, 8.27, 30.43], [1.56, 4.31, 31.09], [-3.84, 4.79, 40.64], [-3.05, 7.6, 40.54], [-4.64, 7.05, 38.06], [-2.26, 5.37, 38.24], [-3.85, 4.81, 35.74], [-3.05, 7.62, 35.74], [-4.65, 7.1, 33.36], [-2.3, 5.42, 33.14], [-3.88, 4.68, 30.82], [-3.03, 7.65, 30.85], [-5.44, 9.29, 40.64], [-4.65, 12.11, 40.54], [3.32, 4.8, 38.06], [-3.85, 9.88, 38.24], [-5.44, 9.31, 35.74], [-4.65, 12.13, 35.74], [-6.14, 11.45, 33.34], [-3.74, 9.86, 33.15], [-5.32, 9.57, 30.67], [-5.37, 12.8, 30.95], [-0.66, 5.92, 40.64], [0.13, 8.73, 40.54], [-1.46, 8.18, 38.06], [0.93, 6.5, 38.24], [-0.66, 5.93, 35.74], [0.13, 8.75, 35.74], [-1.47, 8.13, 33.39], [1.05, 6.45, 33.33], [-0.8, 5.77, 30.17], [0.17, 8.47, 31.13], [-2.25, 10.42, 40.64], [-6.24, 6.48, 40.54], [-7.83, 5.93, 38.06], [-5.44, 4.24, 38.24], [-2.26, 10.44, 35.74], [-6.24, 6.5, 35.74], [-7.92, 5.91, 33.08], [-5.5, 4.26, 33.37], [-2.53, 10.69, 30.34], [-6.04, 6.62, 30.91], [2.53, 7.04, 40.64], [-1.46, 3.1, 40.54], [-3.05, 2.55, 38.06], [-0.66, 0.87, 38.24], [2.53, 7.06, 35.74], [-1.46, 3.12, 35.74], [-3.05, 2.64, 33.33], [-0.64, 0.89, 33.53], [2.37, 7.13, 28.95], [-1.44, 2.82, 30.88]], "largest_force_eV_per_A": 0.032}, "notes_on_the_results": {"warnings": ["The Fermi level has reached r²SCAN's own conduction band, whose carriers hold it back, so the barriers are less sure. The edges are read just behind the relaxed atoms.", "The joined cell has rearranged, moving an atom of Li in LiTl by 1.9 Å, and another search could end elsewhere."]}, "run_times": ["structure search with the learned potential PET-MAD and D3 (148 atoms): 215 s on 16 vCPUs (Intel Xeon).", "r²SCAN+rVV10 potentials and edges of a bulk crystal in our DFT code (8 atoms): 6 s on 16 vCPUs (AMD EPYC).", "HSE06 band edges of a bulk crystal in our DFT code (8 atoms): 9 s on 16 vCPUs (AMD EPYC).", "r²SCAN+rVV10 relaxation of a slab in our DFT code, 3 runs (60 to 148 atoms): 19 to 784 s each on 16 vCPUs (AMD EPYC, Intel Xeon).", "r²SCAN+rVV10 single point of a slab in our DFT code (148 atoms): 349 s on 60 vCPUs (Intel Xeon).", "r²SCAN+rVV10 single point of a slab in our DFT code, 2 runs (60 to 88 atoms): 37 to 188 s each on 16 vCPUs (AMD EPYC, Intel Xeon)."]}